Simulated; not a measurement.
{"film": "amorphous In–Ga oxide (In:Ga = 3:1)", "defect": "an added O₂ molecule", "series": "O₂ molecules in amorphous In–Ga oxide (In:Ga = 3:1), from site to site", "method": "Plane-wave PAW DFT in our DFT code, at the one k-point (¼, ¼, ¼) and at the film's own fixed lattice. r²SCAN found the structures, with the middle of a smooth cutoff at 330 eV in the searches and then at 540 eV. HSE06, DD-PBE0 and HISS are single points at those structures, at 510 eV. DD-PBE0 has 1/ε∞ = 0.255 of exact exchange, by the film's calculated ε∞, and HISS is a double range-separated hybrid. An even number of electrons was relaxed without spin, and then tested for a lower magnetic state in r²SCAN, but not in the hybrids. \"HSE06, relaxed\" is no single point, but has each structure converged again in HSE06. At each charge DFT relaxed starting structures about the site. Where a first round of those gave a form of the wanted sort, with an even number of electrons, a learned potential proposed more. The lowest form of that sort was taken, which needn't be the lowest in the cell. Where hops were searched, it then settled, step by step, into any lower minimum that it reaches with its charge kept, either over less than 0.2 eV or, if that minimum is no hop away, by a way no higher than its lowest hop. The film wasn't annealed about it. The two added O stay bonded: as a molecule at 0, a superoxide at −1 and a peroxide at −2. Unlike other even forms, the molecule was relaxed with spin, as a triplet, and has to keep at least 1.4 of its spin of 2 on its own atoms. Two separate added O may lie lower, and so may the charge −4, as two oxide ions. The first starts lay within about 3.5 Å of the chosen O, and were followed wherever they relaxed to. No dispersion correction was added, which would lower a molecule's energy in the film. Its turning and rattling are treated as harmonic vibrations, which is crude in a wide void. A hop moves the defect by over 1.5 Å, or changes which anions are bonded to each other. It keeps its charge all the way, and in r²SCAN has a barrier back of at least 0.15 eV. Ways on which the charge leaves for a band weren't aimed at, and don't count. A hop may only cross the void that it's in, and leaving that can take several times as much, so the lowest doesn't show how mobile it is. It starts beside its cell's widest void, so the barriers to leaving that are probably higher than those between narrower places. Only the triplet's moves to other voids were aimed at, and at most sites only to those in which the molecule has at least 1.6 of its spin. That shuts out narrow voids, and any where it shares its spin with the film's O. A way counts if it keeps 1.4 at every minimum, though it may have less at a saddle. Splitting, or bonding to the film's O as a singlet, may be easier. A hop's barrier is r²SCAN's highest saddle over the start, with no zero-point energy or correction for images. Where it has several, those within 0.1 eV of that one were tested too, and some lower ones, as where its prefactor is large. Its rate adds the waiting time over any of them that lengthens the wait by a quarter or more in some method. An untested one may still be the slowest. A rate is along that one way, and counts no time in any minimum but the start. A hop's end may fall further. A single hop may be undone, so these aren't the activation energies of diffusion. Climbing-image nudged elastic bands (NEBs) ran towards the likeliest neighbouring minima. A saddle was sought at each hump, and any that converged was relaxed down both sides, until saddles, or NEBs with no hump, joined the two ends, or a few rounds had run. The lowest hops found are given, with each sort of end in turn. Rates are from harmonic transition-state theory with quantum modes and no thermal expansion, times Skodje and Truhlar's tunnelling factor for a parabolic barrier. A prefactor is one saddle's rate divided by exp(−barrier/kT), so it includes the zero-point energy, which the barrier leaves out. Every method's rate has r²SCAN's prefactor, in which any other mode within 15 cm⁻¹ of zero counts as 15. The modes are the whole cell's, at the lower cutoff. Structures and charges are r²SCAN's. A way that was still unjoined after a few rounds of NEBs was dropped, unless those put it under every joined hop, in which case more were run. In, Ga and Zn count as bonded to O, F or N within 2.65, 2.35 and 2.5 Å, and to Cl within 0.35 more. Two anions are bonded within 2.1 Å, or 2.3 with Cl. A metal's count of O leaves out an added O₂. Its bond to O is broken or made if it passes that length by 0.15 Å on both sides.", "film's_making": "The film is modelled by 8 cubic, periodic and stoichiometric cells of 180 atoms, with no surface and no hydrogen of their own. A learned potential cooled each from a melt, at 10 K/ps from 1,900 to 700 K, at no pressure. r²SCAN relaxed the cells to zero pressure, though a cube keeps a shear stress of about 1 GPa, and aged them: it put a vacancy (neutral, and +2) or a proton at each O, or a hydride beside each metal atom, relaxed, undid that and relaxed again, and kept any form that was over 0.04 eV lower with no O–O or metal–metal bond. A wider search can still find lower ones. A sputtered or ALD film isn't made so, and its structure may differ.", "known_errors": "At 14 sites of seven such defects in two compositions, r²SCAN's search was repeated with about twice the starts and paths. Two, of F and Cl in an O's place, found lower starts and hadn't ended. Of the others' 14 lowest barriers, eight stayed within 0.05 eV, and six fell, by 3 to 23%, so a lower hop is often missed. Converged again in cells four times as large, in r²SCAN at the lower cutoff, 13 barriers moved by 0.06 eV (root mean square; 4% of their mean), and one of them by about 20%. Another, which moves 26 atoms, didn't converge there. At the same structures, 94 r²SCAN barriers, none of them O₂'s, differed in VASP by 0.05 eV (root mean square; 4% of their mean), and the oxide ion's by 9%. Against the RPA at the same structures, 131 barriers of F, Cl, N₂ and the oxide ion differed by 8% in r²SCAN, 4% in HSE06, 5% in DD-PBE0 and 14% in HISS (root mean squares, over their mean of 1.3 eV). These defects' prefactors weren't tested, and nor was the harmonic approximation.", "lab_check": "We know of no measured barrier or rate that is surely this defect's, so these values are unchecked.", "cell": {"atoms": "In54 Ga18 O108", "side_Å": 13.26, "film's_density_g/cm³": 6.51}, "site": "cell 7, site 178, an O that was chosen beside its cell's widest void", "charges": [{"charge": "0", "start": {"it_is": "a triplet O₂ molecule", "bonds": ["O–O at 1.212 Å"], "its_anions": [{"atom": "O", "its_metals_(and_how_many_O_each_has)": "none", "Bader_charge_e": -0.07, "spin": 0.9}, {"atom": "O", "its_metals_(and_how_many_O_each_has)": "none", "Bader_charge_e": -0.09, "spin": 0.89}]}, "other_charges'_lowest_forms,_with_electrons_at_the_conduction_edge": {"−1": {"away_Å": 0.5, "over_this_start,_with_that_move_but_no_barrier_eV": {"r²SCAN": -0.2, "HSE06": -0.41, "DD-PBE0": -0.74, "HISS": -0.93, "HSE06, relaxed": -0.45}}, "−2": {"away_Å": 2.0, "over_this_start,_with_that_move_but_no_barrier_eV": {"r²SCAN": -0.32, "HSE06": -0.59, "DD-PBE0": -1.24, "HISS": -1.53, "HSE06, relaxed": -0.67}}}, "search": "12 relaxations at neighbouring places, 4 NEBs and 5 saddles, some of which may be the same", "hops": "None with a converged saddle, and its charge and spin kept all the way, was found within about 3.5 eV, which doesn't show that there is none.", "notes": ["r²SCAN's search found a way at about 2.21 eV on which its charge or spin doesn't stay in place, and which isn't counted.", "In r²SCAN, HSE06, DD-PBE0, HISS and relaxed HSE06, another charge's lowest form lies under this one, so it may sooner change its charge in a film that has free electrons. Doing so in place may take more."]}], "note_on_the_runs": "A run of rough relaxations has up to four, with the time of all and the steps of the longest.", "run_times": ["rough r²SCAN relaxations of a search, in our DFT code, 3 runs (182 atoms): 1,040 to 2,777 s each on 8 vCPUs (AMD EPYC, Intel Xeon).", "rough r²SCAN bands, with their saddles and descents, in our DFT code, 4 runs (182 atoms): 1,350 to 6,167 s each on 8 vCPUs (AMD EPYC, Intel Xeon)."]}